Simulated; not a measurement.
{"material": "Pnma PtSi(100) on Pnma MoO₃(100)", "family": "metals on semiconductors and insulators", "design": {"substrate": "MoO3", "film": "PtSi", "fit": 1}, "method": "One abrupt interface between two stoichiometric slabs in vacuum, at 0 K, with the film strained to the substrate. Indices are on the axes of each space group's standard setting. Each crystal was relaxed beforehand in r²SCAN+rVV10 in VASP. The learned potential PET-MAD ranked its faces and endings, and with D3 chose the arrangement, and but for magnetic metals and some other magnets set the film's thinning and inner displacements and each slab's far face, which DFT holds as they are. r²SCAN+rVV10 in our DFT code (PAW, 480 eV, dipole correction) relaxed up to 6 Å on each side of the interface, and the same atoms of each slab alone, for up to three pairs of endings. The values are those of the pair with the highest work of separation less the cost of its two cuts, which is the potential's less what the bare slabs gain in DFT. Band edges are those of the unstrained bulk crystals in HSE06, plus any spin–orbit shift from r²SCAN in VASP, lined up by the atoms' potentials in each slab's middle, and followed to the interface along any field there.", "check_against_measurements": {"summary": "The barriers were compared with published measurements on 249 pairs, whatever face was measured and with a pair's two barriers related by its measured gap, and were 0.45 eV off for electrons and 0.53 for holes (root mean square), with the largest misses on wide gaps. Their differences between two substrates under one metal beat predicting none, though for electrons only narrowly without the gaps of over 5 eV, but those between two metals on one substrate didn't: they were 0.44 eV off against 0.38, though 70% of those measured at 0.2 eV or more had the right sign. The works were compared with those of 62 pairs, mostly from liquid drops on ceramics or glass and then raised by 28% (the median by which the solid metals' calculated surface energies exceed their liquids' measured surface tensions), and were 0.76 J/m² too high on average, most of all on nitrides, SiC and diamond, and their differences were worse than predicting none (1.04 against 0.54 J/m²). The dipole is unchecked. Where two metals' barriers were calculated to differ by 0.65 eV or more, the measured difference was typically a third of that, so a ranking of metals is the calculation's, and may not hold in real contacts. The 25 electron barriers that were calculated at 0.6 eV or less, with 1.5 eV or more for holes, were 0.5 eV too low on average. About a fifth of the library was added after this comparison: most of its magnets, ordered alloys and semimetals, every crystal of over 24 atoms, and those with Pr, Nd or a noble gas. Eleven electron barriers with those metals, seven of them Cr's, were then 0.77 eV off, or 0.43 without Cr on BN, which was 2.2 eV too low. Three more were stopped unfinished.", "properties": {"electron barrier": {"bar": "missed, with an error in a change of substrate of 0.63 eV, against a bar of 0.40 and 1.31 for predicting no change", "least_change_taken_as_resolved": "0.65 eV"}, "hole barrier": {"bar": "missed, with an error in a change of substrate of 0.80 eV, against a bar of 0.40 and 1.71 for predicting no change", "least_change_taken_as_resolved": "0.8 eV"}}, "failed": {"a barrier's change between two metals on one substrate": "an error of 0.44 eV, against a bar of 0.40 and 0.38 for predicting no change", "work of separation": "an error in a change of 1.04 J/m², against a bar of 0.45 and 0.54 for predicting no change"}}, "known_limit": "Against measurements of liquid metals on crystals with a gap, this method's works of separation did worse than predicting no change. They are those of ideal, clean faces, and can be many times the measured ones, above all on diamond, SiC and nitrides.", "warnings": ["Nothing tests how far the two crystals would react in time, or whether this interface could be grown. Other faces, endings or oxygen contents can give very different values."], "caution": "Some of these results are doubtful; see the notes after them.", "substrate": {"formula": "MoO3", "space_group": "Pnma", "lattice_lengths_A": [13.616, 3.687, 3.901], "face": "(100)", "cells_in_the_ending": 1, "outer_planes_before_relaxing": "O, MoO at 1.8 Å, O at 2.2 Å", "on_the_relaxed_bare_face": "each element's outermost atom lies at a depth of 0.0 Å for O and 1.7 Å for Mo", "hse06_gap_eV": 3.2, "r2scan_rvv10_gap_without_spin_orbit_coupling_eV": 2.25, "spin_orbit_coupling_included": true, "bare_ionisation_energy_eV": 9.53, "bare_electron_affinity_eV": 6.32}, "film": {"formula": "PtSi", "space_group": "Pnma", "lattice_lengths_A": [5.611, 3.606, 5.932], "face": "(100)", "cells_in_the_ending": 1, "outer_planes_before_relaxing": "Si, Pt₂ at 1.0 Å, Si at 2.0 Å, Si at 2.8 Å", "on_the_relaxed_bare_face": "each element's outermost atom lies at a depth of 0.0 Å for Si and 0.8 Å for Pt", "note": "The lattice lengths are the unstrained crystal's, and the bare levels the strained film's.", "bare_work_function_eV": 5.1}, "fit": "2 cells of PtSi(100) on 3 of MoO₃(100), with [010] along [010], in 43.2 Å² and 112 atoms; the film is strained by +2.2% and −1.3% in the plane and −0.3% along its normal", "values": {"electron_barrier_eV": 0.24, "hole_barrier_eV": 2.96, "work_of_separation_J_per_m2": 1.24, "shortest_distance_across_A": 1.6, "interface_dipole_eV": -1.47}, "standard_errors": {"electron_barrier_eV": 0.2, "hole_barrier_eV": 0.2, "interface_dipole_eV": 0.2}, "definitions": {"electron_barrier_eV": "The substrate's conduction edge less the Fermi level.", "hole_barrier_eV": "The Fermi level less the substrate's valence edge.", "work_of_separation_J_per_m2": "The energy to part the interface into two relaxed slabs, with the film still strained.", "shortest_distance_across_A": "The shortest distance between an atom of the substrate and one of the film.", "interface_dipole_eV": "How far joining raises the film's levels against the substrate's, from where a common vacuum level puts them.", "standard_errors": "Rough allowances for tied endings, a field in a slab, charge in r²SCAN's bands or a semimetal's gap on the k-mesh. They aren't statistical, and leave out the method's own error."}, "search": ["the learned potential PET-MAD, with D3's dispersion, relaxed 32 placings, and has a work of separation of 1.36 J/m² for this one", "MoO₃ ends, before relaxing and in one cell of its face, in O, MoO at 1.8 Å, O at 2.2 Å", "PtSi ends, before relaxing and in one cell of its face, in Si, Pt₂ at 1.0 Å, Si at 2.0 Å, Si at 2.8 Å"], "other_endings": [], "bonding": "shortest distance across 1.60 Å (Si–O, the film's atom first); contacts within 1.17 times their covalent radii and 0.7 Å of both atoms' shortest: Si–O 4.6 per nm² at 1.60–1.61 Å", "structure": {"cell_A": [[3.687, 0.0, 0.0], [0.0, 11.704, 0.0], [0.0, 0.0, 48.0]], "symbols": "O Mo O O O O Mo O O Mo O O O O Mo O O Mo O O O O Mo O O Mo O O O O Mo O O Mo O O O O Mo O O Mo O O O O Mo O O Mo O O O O Mo O O Mo O O O O Mo O O Mo O O O O Mo O Si Pt Pt Si Si Pt Pt Si Si Pt Pt Si Si Pt Pt Si Si Pt Pt Si Si Pt Pt Si Si Pt Pt Si Si Pt Pt Si Si Pt Pt Si Si Pt Pt Si", "substrate_atoms": 72, "positions_from_the_learned_potential_A": [[0.92, 0.11, 6.79], [0.92, 0.28, 8.45], [0.92, 2.02, 8.67], [2.76, 11.69, 8.99], [0.92, 3.9, 10.83], [2.76, 1.88, 11.13], [2.76, 3.61, 11.36], [2.77, 3.77, 13.02], [0.92, 1.82, 13.62], [0.92, 1.65, 15.28], [0.92, 3.82, 15.5], [2.77, 1.95, 15.81], [0.92, 1.95, 17.63], [2.77, 0.08, 17.94], [2.77, 2.25, 18.16], [2.77, 2.08, 19.83], [0.92, 0.13, 20.42], [0.92, 0.27, 22.08], [0.93, 2.01, 22.31], [2.76, 11.67, 22.74], [0.92, 3.92, 24.39], [2.77, 1.9, 24.69], [2.76, 3.63, 24.89], [2.76, 3.86, 26.57], [0.92, 4.01, 6.79], [0.92, 4.18, 8.45], [0.92, 5.92, 8.67], [2.76, 3.89, 8.99], [0.92, 7.8, 10.83], [2.76, 5.78, 11.13], [2.76, 7.51, 11.36], [2.77, 7.67, 13.02], [0.92, 5.72, 13.62], [0.92, 5.55, 15.28], [0.92, 7.72, 15.5], [2.77, 5.85, 15.81], [0.92, 5.85, 17.63], [2.77, 3.98, 17.94], [2.77, 6.15, 18.16], [2.77, 5.99, 19.83], [0.92, 4.04, 20.42], [0.92, 4.21, 22.07], [0.93, 5.97, 22.31], [2.77, 3.91, 22.6], [0.93, 7.86, 24.57], [2.77, 5.76, 24.58], [2.78, 7.46, 24.84], [2.77, 7.29, 26.69], [0.92, 7.92, 6.79], [0.92, 8.09, 8.45], [0.92, 9.82, 8.67], [2.76, 7.79, 8.99], [0.92, 0.0, 10.83], [2.76, 9.68, 11.13], [2.76, 11.41, 11.36], [2.77, 11.57, 13.02], [0.92, 9.62, 13.62], [0.92, 9.45, 15.28], [0.92, 11.62, 15.5], [2.77, 9.75, 15.81], [0.92, 9.75, 17.63], [2.77, 7.89, 17.94], [2.77, 10.05, 18.16], [2.77, 9.89, 19.83], [0.92, 7.94, 20.42], [0.92, 8.09, 22.07], [0.92, 9.84, 22.33], [2.76, 7.86, 22.73], [0.93, 0.04, 24.52], [2.77, 9.74, 25.07], [2.77, 11.46, 24.88], [2.78, 0.26, 26.69], [0.89, 5.74, 41.21], [2.73, 4.48, 40.42], [0.88, 2.14, 40.32], [2.73, 0.91, 39.5], [0.89, 3.88, 38.64], [2.73, 5.21, 37.6], [0.9, 1.6, 37.51], [2.74, 2.9, 36.66], [0.89, 5.79, 35.77], [2.73, 4.47, 34.83], [0.88, 2.24, 34.76], [2.73, 0.92, 33.82], [0.84, 3.78, 32.9], [2.67, 5.1, 32.08], [0.85, 1.49, 31.93], [2.73, 2.86, 30.89], [0.96, 5.87, 30.04], [2.81, 4.68, 29.23], [0.95, 2.19, 29.09], [2.79, 0.92, 28.19], [0.89, 11.59, 41.21], [2.73, 10.33, 40.42], [0.88, 7.99, 40.32], [2.73, 6.76, 39.5], [0.89, 9.73, 38.64], [2.73, 11.06, 37.6], [0.9, 7.45, 37.51], [2.74, 8.76, 36.66], [0.89, 11.64, 35.77], [2.73, 10.33, 34.83], [0.88, 8.09, 34.76], [2.73, 6.77, 33.82], [0.83, 9.67, 32.95], [2.66, 10.96, 32.11], [0.86, 7.33, 32.03], [2.73, 8.69, 31.08], [0.96, 11.67, 30.01], [2.81, 10.39, 29.34], [0.95, 8.18, 29.3], [2.79, 7.07, 28.3]], "relaxed_positions_A": [[0.92, 0.11, 6.79], [0.92, 0.28, 8.45], [0.92, 2.02, 8.67], [2.76, 11.69, 8.99], [0.92, 3.9, 10.83], [2.76, 1.88, 11.13], [2.76, 3.61, 11.36], [2.77, 3.77, 13.02], [0.92, 1.82, 13.62], [0.92, 1.65, 15.28], [0.92, 3.82, 15.5], [2.77, 1.95, 15.81], [0.92, 1.95, 17.63], [2.77, 0.08, 17.94], [2.77, 2.25, 18.16], [2.77, 2.08, 19.83], [0.92, 0.13, 20.42], [0.92, 0.19, 22.09], [0.92, 2.0, 22.32], [2.76, 11.74, 22.81], [0.92, 3.92, 24.47], [2.77, 1.96, 24.9], [2.77, 3.69, 24.96], [2.76, 4.07, 26.63], [0.92, 4.01, 6.79], [0.92, 4.18, 8.45], [0.92, 5.92, 8.67], [2.76, 3.89, 8.99], [0.92, 7.8, 10.83], [2.76, 5.78, 11.13], [2.76, 7.51, 11.36], [2.77, 7.67, 13.02], [0.92, 5.72, 13.62], [0.92, 5.55, 15.28], [0.92, 7.72, 15.5], [2.77, 5.85, 15.81], [0.92, 5.85, 17.63], [2.77, 3.98, 17.94], [2.77, 6.15, 18.16], [2.77, 5.99, 19.83], [0.92, 4.04, 20.42], [0.92, 4.13, 22.09], [0.92, 5.97, 22.31], [2.77, 3.96, 22.68], [0.92, 7.9, 24.6], [2.77, 5.8, 24.57], [2.77, 7.5, 24.79], [2.76, 7.28, 26.67], [0.92, 7.92, 6.79], [0.92, 8.09, 8.45], [0.92, 9.82, 8.67], [2.76, 7.79, 8.99], [0.92, 0.0, 10.83], [2.76, 9.68, 11.13], [2.76, 11.41, 11.36], [2.77, 11.57, 13.02], [0.92, 9.62, 13.62], [0.92, 9.45, 15.28], [0.92, 11.62, 15.5], [2.77, 9.75, 15.81], [0.92, 9.75, 17.63], [2.77, 7.89, 17.94], [2.77, 10.05, 18.16], [2.77, 9.89, 19.83], [0.92, 7.94, 20.42], [0.92, 8.01, 22.08], [0.92, 9.86, 22.33], [2.76, 7.94, 22.75], [0.92, 0.08, 24.64], [2.76, 9.73, 25.05], [2.76, 11.45, 24.87], [2.76, 0.15, 26.77], [0.91, 5.71, 41.08], [2.75, 4.46, 40.3], [0.91, 2.11, 40.2], [2.75, 0.88, 39.38], [0.92, 3.85, 38.52], [2.76, 5.18, 37.48], [0.92, 1.57, 37.39], [2.77, 2.88, 36.54], [0.91, 5.76, 35.65], [2.76, 4.45, 34.7], [0.91, 2.21, 34.64], [2.75, 0.89, 33.69], [0.86, 3.77, 32.78], [2.69, 5.06, 31.92], [0.86, 1.46, 31.85], [2.73, 2.84, 30.81], [0.94, 5.85, 29.88], [2.79, 4.66, 29.07], [0.94, 2.24, 29.03], [2.78, 1.02, 28.12], [0.91, 11.57, 41.08], [2.75, 10.31, 40.3], [0.91, 7.96, 40.2], [2.75, 6.73, 39.38], [0.92, 9.71, 38.52], [2.76, 11.03, 37.48], [0.92, 7.43, 37.39], [2.77, 8.73, 36.54], [0.91, 11.61, 35.65], [2.76, 10.3, 34.7], [0.91, 8.06, 34.64], [2.75, 6.74, 33.69], [0.86, 9.65, 32.84], [2.69, 10.95, 31.99], [0.87, 7.28, 31.94], [2.74, 8.68, 30.98], [0.94, 11.69, 29.9], [2.79, 10.4, 29.27], [0.93, 8.2, 29.27], [2.78, 7.14, 28.26]], "largest_force_eV_per_A": 0.076}, "notes_on_the_results": {"warnings": ["The Fermi level has reached r²SCAN's own conduction band, whose carriers hold it back, so the barriers are less sure. The edges are read just behind the relaxed atoms."]}, "run_times": ["structure search with the learned potential PET-MAD and D3 (112 atoms): 293 s on 16 vCPUs (AMD EPYC).", "r²SCAN+rVV10 potentials and edges of a bulk crystal in our DFT code (16 atoms): 6 s on 16 vCPUs (AMD EPYC).", "HSE06 band edges of a bulk crystal in our DFT code (16 atoms): 13 s on 16 vCPUs (Intel Xeon).", "r²SCAN+rVV10 relaxation of a slab in our DFT code, 3 runs (40 to 112 atoms): 50 to 563 s each on 16 vCPUs (AMD EPYC).", "r²SCAN+rVV10 single point of a slab in our DFT code, 3 runs (40 to 112 atoms): 49 to 252 s each on 16 vCPUs (AMD EPYC)."]}